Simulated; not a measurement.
{"series": "Paramagnetic Br on a site of O, at the charge +2, with S = 1/2", "what_changes": "the host or the site, and with them perhaps the atom that holds the spin", "about": "These values are gathered from the members' own records, and the series may have further members that aren't given here. A pair of members is compared in the methods that have both. The methods disagree on it if two put it in opposite orders, each by more than any stated margin, and it's otherwise too close to tell if one is within that margin. Signs are counted likewise. A percentage is null where the mean size is within the margin. Agreement between methods doesn't show that they're right.", "quantities": [{"quantity": "the isotropic hyperfine coupling of ⁷⁹Br, in MHz", "methods_and_checks": ["These are calculated by DFT in VASP, in HSE06, a dielectric-dependent PBE0, r²SCAN and PBEsol, all at HSE06's static structure, with no spin–orbit coupling. Even in the hybrids, a small isotropic part can be off by tens of per cent or more for that reason, as each record's tests on radicals show. Each cell has one k-point. For the same spin density a coupling goes as 1/S. Against measured couplings, HSE06's median error in size was 7% for nuclei other than transition-metal guests' own, which passed our check, and 39% for those, which missed it: d³ and d⁵ ions were too small, and the d⁷ and d⁸ ions of Co, Ni and Cu too large."], "members": [{"member": "Br_O(+2) in bixbyite In₂O₃", "HSE06": 407.0, "DD-PBE0": 391.0, "r²SCAN": 423.0, "PBEsol": 293.0}, {"member": "Br_O(+2) in monoclinic HfO₂", "note": "on site 2 of O's 2 kinds (3 Hf at a mean 2.08 Å in the crystal); never the lowest charge", "HSE06": 194.0, "DD-PBE0": 166.0, "PBEsol": 102.0}, {"member": "Br_O(+2) in β-Ga₂O₃", "note": "on site 1 of O's 3 kinds (3 Ga at a mean 1.91 Å in the crystal); never the lowest charge", "HSE06": 352.0, "DD-PBE0": 349.0, "r²SCAN": 389.0, "PBEsol": 263.0}]}, {"quantity": "the net spin in the space that is nearer to the guest than to any other atom, in electrons", "methods_and_checks": ["These are calculated by DFT in VASP, in HSE06, a dielectric-dependent PBE0, r²SCAN and PBEsol, all at HSE06's static structure, with no spin–orbit coupling. Even in the hybrids, a small isotropic part can be off by tens of per cent or more for that reason, as each record's tests on radicals show. Each cell has one k-point. For the same spin density a coupling goes as 1/S. Against measured couplings, HSE06's median error in size was 7% for nuclei other than transition-metal guests' own, which passed our check, and 39% for those, which missed it: d³ and d⁵ ions were too small, and the d⁷ and d⁸ ions of Co, Ni and Cu too large."], "members": [{"member": "Br_O(+2) in bixbyite In₂O₃", "HSE06": 0.215, "DD-PBE0": 0.217, "r²SCAN": 0.215, "PBEsol": 0.226}, {"member": "Br_O(+2) in monoclinic HfO₂", "note": "on site 2 of O's 2 kinds (3 Hf at a mean 2.08 Å in the crystal); never the lowest charge", "HSE06": 0.29, "DD-PBE0": 0.293, "r²SCAN": 0.287, "PBEsol": 0.294}, {"member": "Br_O(+2) in β-Ga₂O₃", "note": "on site 1 of O's 3 kinds (3 Ga at a mean 1.91 Å in the crystal); never the lowest charge", "HSE06": 0.249, "DD-PBE0": 0.245, "r²SCAN": 0.252, "PBEsol": 0.254}], "agreement": {"margin": 0.02, "all methods": {"on_each_member's_sign": {"agree": 3, "disagree": 0}, "on_each_pair's_order": {"agree": 3, "disagree": 0}}, "DD-PBE0 against HSE06": {"on_each_member's_sign": {"agree": 3, "disagree": 0}, "on_each_pair's_order": {"agree": 3, "disagree": 0}, "mean_difference": 0.000333, "mean_absolute_difference_as_percent_of_the_mean_size": 1.2, "mean_absolute_difference_in_changes_between_members_as_percent_of_their_mean_size": 9.3}, "r²SCAN against HSE06": {"on_each_member's_sign": {"agree": 3, "disagree": 0}, "on_each_pair's_order": {"agree": 3, "disagree": 0}, "mean_difference": 0.0, "mean_absolute_difference_as_percent_of_the_mean_size": 0.8, "mean_absolute_difference_in_changes_between_members_as_percent_of_their_mean_size": 8.0}, "PBEsol against HSE06": {"on_each_member's_sign": {"agree": 3, "disagree": 0}, "on_each_pair's_order": {"agree": 3, "disagree": 0}, "mean_difference": 0.00667, "mean_absolute_difference_as_percent_of_the_mean_size": 2.7, "mean_absolute_difference_in_changes_between_members_as_percent_of_their_mean_size": 9.3}}}]}